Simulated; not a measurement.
{"series": "Pairs of Li on a site of Zn with a defect on a site of Zn in crystalline InGaZnO4 with Ga and Zn ordered, at the charge +1", "what_changes": "the partner", "about": "These values are gathered from the members' own records, and the series may have further members that aren't given here. A pair of members is compared in the methods that have both. The methods disagree on it if two put it in opposite orders, each by more than any stated margin, and it's otherwise too close to tell if one is within that margin. Signs are counted likewise. A percentage is null where the mean size is within the margin. Agreement between methods doesn't show that they're right.", "quantities": [{"quantity": "the relaxation volume with the Fermi level tied to the conduction band's edge, in Å³", "methods_and_checks": ["Plane-wave PAW DFT, from supercells' stresses, with each method on its own lattice. Against measurements, and as a share of their mean size, HSE06 missed the volumes of 12 dopants in Si, Ge, GaAs and diamond by 20% on average, the pressure shifts of 16 levels in Si, Ge, GaAs and InP by 19%, and the traceless dipoles of 6 defects in Si and diamond by 26%, with every clear sign right. Most of those levels' shifts are largely the band's own. No other host was checked, and so no oxide or nitride."], "members": [{"member": "Al on a site of Zn", "HSE06": -0.4, "DD-r²SCAN": -0.1, "HSEsol": -0.2}, {"member": "Ga on a site of Zn", "HSE06": 3.2, "DD-r²SCAN": 3.2, "HSEsol": 3.0}], "agreement": {"margin": 0.7, "all methods": {"on_each_member's_sign": {"agree": 1, "disagree": 0, "too_close_to_tell": 1}, "on_each_pair's_order": {"agree": 1, "disagree": 0}}, "DD-r²SCAN against HSE06": {"on_each_member's_sign": {"agree": 1, "disagree": 0, "too_close_to_tell": 1}, "on_each_pair's_order": {"agree": 1, "disagree": 0}, "mean_difference": 0.15, "mean_absolute_difference_as_percent_of_the_mean_size": 8.3, "mean_absolute_difference_in_changes_between_members_as_percent_of_their_mean_size": 8.3}, "HSEsol against HSE06": {"on_each_member's_sign": {"agree": 1, "disagree": 0, "too_close_to_tell": 1}, "on_each_pair's_order": {"agree": 1, "disagree": 0}, "mean_difference": 0.0, "mean_absolute_difference_as_percent_of_the_mean_size": 11.1, "mean_absolute_difference_in_changes_between_members_as_percent_of_their_mean_size": 11.1}}}]}